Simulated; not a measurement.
{"subject": "Diffusion of Al in place of Ta, with one Ta vacancy, along the (10-13) twin boundary of TaN (WC type)", "series": ["Vacancies, alone or with a guest, diffusing along the (10-13) twin boundary of TaN (WC type), in which the moving element changes", "Diffusion of Al in place of Ta, with one Ta vacancy, along grain boundaries of TaN (WC type), in which the boundary changes"], "method": "Plane-wave PAW r²SCAN, at a cutoff of 510 eV, with no spin–orbit coupling, zero-point energy, tunnelling or entropy. The periodic cell has 168 sites and one defect, 8.8 Å from its images. Its size is fixed, as are the atoms at its second boundary, 12.9 Å away. The perfect crystal's cell has 128 sites, and meshes that are about as dense. The perfect crystal's lowest form was also relaxed in r²SCAN in a cell of 432 sites. That changes its lowest energy by -0.21 eV in r²SCAN, and the segregation energies count from there. PBEsol and RPBE take r²SCAN's change. The perfect crystal's barriers are still the smaller cell's. A learned potential proposed the defect's forms and the hops between them, some of several atoms at once, within about 4.5 Å of the boundary. An optimiser of ours then relaxed on r²SCAN's forces the forms that might be lowest, and the forms and saddles of the lowest routes, aiming at 0.03 eV/Å, on 6 k-points and with a Gaussian smearing of 0.25 eV. Those runs had no spin. It passed by those of the host's hops that the potential, corrected by the case's DFT results, put about 0.3 eV or more under their route's top. For some lesser hop it found only a path that stays under the route's top, and no saddle. Hops in which atoms pass from site to site in a ring round the cell were left out. Each relaxed hop was traced from end to end, in steps that move no atom by more than about 1 Å, so a short one may have no points but its ends and its top. No frequencies were calculated. Each energy is a single point on 30 k-points, with a search for lower electronic states, extrapolated from a smearing of 0.15 eV. There the program solves a few k-points and interpolates to the rest, and the search's trials take a coarser mesh. The other methods are such single points on r²SCAN's deciding structures, on 30 k-points, scaled to their own volume of TaN: PBEsol (480 eV, lengths × 0.9954) and RPBE (480 eV, lengths × 1.0098). Lengths, charges and moments are r²SCAN's. A route is a chain of hops that carries Al on without end, at least partly along the named direction, and its migration barrier is its highest point over that defect's lowest form. A guest and its vacancy or extra atom travel together, within about half the cell's width, so routes on which they part are left out. Of the host's atoms only Ta was sent from site to site, so forms and routes with antisites weren't sought, though any that turned up count. They could raise or lower the barrier. Each migration barrier counts from the lowest state in its own cell, so where the boundary binds the mover it can have a higher one than the crystal and still carry more.", "known_errors": "In random cases without a gap, a second search, twice as hard and on another potential, changed the easiest direction's value by 0.03 eV on average (2% of the mean value), and by over 0.1 eV in 4 of 32, and the other direction's by 0.02 eV on average (1% of the mean value), and by over 0.1 eV in 3 of 32. In tests, mostly of metals' grain boundaries, a new search in a cell of about twice the area changed the easiest direction's value by 0.15 eV on average (8% of the mean value), and by over 0.1 eV in 7 of 12, and the other direction's by 0.13 eV on average (6% of the mean value), and by over 0.1 eV in 3 of 11. One ordered boundary or interface at 0 K isn't a real one, which is more disordered and has many routes. ", "lab_check": "Too few measurements could be compared to pass or fail our migration barriers in conducting compounds. The mean error of r²SCAN was 1.56 eV for 3 loosely measured activation energies of guests in films of TiN (205% of their size, with all of ours too high). Such measurements disagree widely, and a film may have open gaps between its grains.", "clean_boundary": {"method": "r²SCAN", "crystal": "WC type", "disorientation_deg": 71.8, "energy_J_m2": 2.235, "excess_volume_A": 0.31, "roomiest_hole_radius_A": 2.03, "roomiest_hole_radius_in_the_bulk_A": 1.84, "repeat_in_coincidence_cells": 1, "found_by": "A search of 2,001 trials on interatomic potentials, ranked by the learned PET-MAD, varied the grains' slide, the boundary's number of atoms and its repeat, at the crystal's composition. r²SCAN relaxed the lowest candidates, and this is the lowest of those that ended soundly, or the simplest that ties with it."}, "doubts": ["Some of these results are doubtful; see the notes after them."], "in_the_perfect_crystal": [{"defect": "Al in place of Ta, with one Ta vacancy", "searched": {"PET-MAD": {"starts": 41, "forms": 24, "paths": 173}, "r²SCAN": {"forms": 8, "paths": 3, "further_tops_looked_at": 4}}, "forms": [{"form": "A", "Al": {"neighbours_A": {"N": [1.85, 1.85, 1.85]}, "next_atom_beyond_those_A": 3.12, "Voronoi_volume_A3": 13.0, "from_the_nearest_Ta_site_A": 1.1, "Bader_charge_e": 2.37, "moment_muB": -0.0}, "emptiest_Ta_site_before_it_was_emptied": {"neighbours_A": {"N": [2.23, 2.23, 2.23, 2.23, 2.23, 2.23]}, "next_atom_beyond_those_A": 2.88, "Voronoi_volume_A3": 10.8}, "nearest_atom_to_that_site_now_A": 1.79, "Al_to_that_A": 1.79, "over_the_lowest_form_eV": {"r²SCAN": 0.0}}, {"form": "B", "Al": {"neighbours_A": {"N": [2.14, 2.14, 2.22, 2.22, 2.28, 2.28]}, "next_atom_beyond_those_A": 2.79, "Voronoi_volume_A3": 10.7, "from_the_nearest_Ta_site_A": 0.14, "Bader_charge_e": 2.4}, "emptiest_Ta_site_before_it_was_emptied": {"neighbours_A": {"N": [2.23, 2.23, 2.23, 2.23, 2.23, 2.23]}, "next_atom_beyond_those_A": 2.88, "Voronoi_volume_A3": 10.8}, "nearest_atom_to_that_site_now_A": 2.32, "Al_to_that_A": 3.03, "over_the_lowest_form_eV": {"r²SCAN": 0.05}}], "main_hops": [{"hop": 1, "between_forms": ["B", "B"], "atoms_that_move_A": [["Al", 3.13]], "Al_at_the_top": {"neighbours_A": {"N": [1.83, 1.83]}, "next_atom_beyond_those_A": 2.47, "Voronoi_volume_A3": 12.4, "Bader_charge_e": 2.26, "moment_muB": 0.07}, "top_over_its_two_ends_eV": {"r²SCAN": [1.14, 1.14]}, "top_over_the_lowest_form_eV": {"r²SCAN": 1.19}}, {"hop": 2, "between_forms": ["B", "B"], "atoms_that_move_A": [["Ta", 2.77]], "Ta_at_the_top": {"neighbours_A": {"N": [1.94, 1.94]}, "next_atom_beyond_those_A": 2.55, "Voronoi_volume_A3": 12.9, "Bader_charge_e": 1.95, "moment_muB": 0.21}, "top_over_its_two_ends_eV": {"r²SCAN": [3.34, 3.34]}, "top_over_the_lowest_form_eV": {"r²SCAN": 3.39}}], "lowest_route_in_any_direction": {"hops_in_a_repeat": 4, "repeat_A": 2.94, "highest_hop": 2, "migration_barrier_eV": {"r²SCAN": 3.39, "PBEsol": 3.39, "RPBE": 3.16}}}], "at_the_boundary": [{"defect": "Al in place of Ta, with one Ta vacancy", "searched": {"PET-MAD": {"starts": 172, "forms": 216, "paths": 745}, "r²SCAN": {"forms": 40, "paths": 28, "further_tops_looked_at": 19}}, "forms": [{"form": "A", "Al": {"height_A": 1.52, "neighbours_A": {"N": [1.98, 2.05, 2.13]}, "next_atom_beyond_those_A": 2.61, "Voronoi_volume_A3": 13.0, "from_the_nearest_Ta_site_A": 0.19, "Bader_charge_e": 1.63}, "emptiest_Ta_site_before_it_was_emptied": {"height_A": 1.38, "neighbours_A": {"N": [2.19, 2.19, 2.19, 2.33]}, "next_atom_beyond_those_A": 2.8, "Voronoi_volume_A3": 13.1}, "nearest_atom_to_that_site_now_A": 2.24, "Al_to_that_A": 2.87, "over_the_lowest_form_eV": {"r²SCAN": 0.0}}, {"form": "B", "Al": {"height_A": 1.53, "neighbours_A": {"N": [2.04, 2.05, 2.12]}, "next_atom_beyond_those_A": 2.62, "Voronoi_volume_A3": 13.5, "from_the_nearest_Ta_site_A": 0.16, "Bader_charge_e": 1.66}, "emptiest_Ta_site_before_it_was_emptied": {"height_A": 0.79, "neighbours_A": {"N": [2.19, 2.19, 2.23, 2.23, 2.25]}, "next_atom_beyond_those_A": 2.81, "Voronoi_volume_A3": 11.8}, "nearest_atom_to_that_site_now_A": 2.16, "Al_to_that_A": 2.94, "over_the_lowest_form_eV": {"r²SCAN": 0.73}}, {"form": "C", "Al": {"height_A": 1.1, "neighbours_A": {"N": [1.77, 1.84, 1.89]}, "next_atom_beyond_those_A": 2.59, "Voronoi_volume_A3": 12.1, "from_the_nearest_Ta_site_A": 1.78, "Bader_charge_e": 2.29, "moment_muB": 0.01}, "emptiest_Ta_site_before_it_was_emptied": {"height_A": 1.66, "neighbours_A": {"N": [2.14, 2.14, 2.25, 2.26, 2.26, 2.44]}, "next_atom_beyond_those_A": 2.9, "Voronoi_volume_A3": 11.2}, "nearest_atom_to_that_site_now_A": 1.91, "Al_to_that_A": 3.64, "host_atoms_well_off_their_sites": 1, "over_the_lowest_form_eV": {"r²SCAN": 2.51}}, {"form": "D", "Al": {"height_A": 1.23, "neighbours_A": {"N": [1.85, 1.91, 1.92]}, "next_atom_beyond_those_A": 2.82, "Voronoi_volume_A3": 12.4, "from_the_nearest_Ta_site_A": 0.92, "Bader_charge_e": 2.29, "moment_muB": -0.0}, "emptiest_Ta_site_before_it_was_emptied": {"height_A": 1.66, "neighbours_A": {"N": [2.14, 2.14, 2.25, 2.26, 2.26, 2.44]}, "next_atom_beyond_those_A": 2.9, "Voronoi_volume_A3": 11.2}, "nearest_atom_to_that_site_now_A": 2.02, "Al_to_that_A": 5.3, "host_atoms_well_off_their_sites": 1, "over_the_lowest_form_eV": {"r²SCAN": 3.24}}, {"form": "E", "Al": {"height_A": 1.2, "neighbours_A": {"N": [1.84, 1.86, 1.86]}, "next_atom_beyond_those_A": 2.79, "Voronoi_volume_A3": 12.1, "from_the_nearest_Ta_site_A": 0.92, "Bader_charge_e": 2.39, "moment_muB": -0.01}, "emptiest_Ta_site_before_it_was_emptied": {"height_A": 0.38, "neighbours_A": {"N": [2.16, 2.16, 2.23, 2.23, 2.32, 2.46]}, "next_atom_beyond_those_A": 2.91, "Voronoi_volume_A3": 11.9}, "nearest_atom_to_that_site_now_A": 2.27, "Al_to_that_A": 5.28, "over_the_lowest_form_eV": {"r²SCAN": 3.3}}, {"form": "F", "Al": {"height_A": 2.54, "neighbours_A": {"N": [1.92, 1.98, 2.01, 2.23, 2.28]}, "next_atom_beyond_those_A": 2.56, "Voronoi_volume_A3": 9.9, "from_the_nearest_Ta_site_A": 0.26, "Bader_charge_e": 2.43}, "emptiest_Ta_site_before_it_was_emptied": {"height_A": 1.38, "neighbours_A": {"N": [2.19, 2.19, 2.19, 2.33]}, "next_atom_beyond_those_A": 2.8, "Voronoi_volume_A3": 13.1}, "nearest_atom_to_that_site_now_A": 2.03, "Al_to_that_A": 4.43, "host_atoms_well_off_their_sites": 2, "over_the_lowest_form_eV": {"r²SCAN": 3.65}}], "main_hops": [{"hop": 1, "between_forms": ["A", "A"], "atoms_that_move_A": [["Al", 2.8]], "Al_at_the_top": {"height_A": 1.79, "neighbours_A": {"N": [1.73]}, "next_atom_beyond_those_A": 2.2, "Voronoi_volume_A3": 14.2, "Bader_charge_e": 1.65}, "top_over_its_two_ends_eV": {"r²SCAN": [1.59, 1.59]}, "top_over_the_lowest_form_eV": {"r²SCAN": 1.59}}, {"hop": 2, "between_forms": ["A", "B"], "atoms_that_move_A": [["Ta", 2.6]], "Ta_at_the_top": {"height_A": 0.58, "neighbours_A": {"N": [2.23, 2.24, 2.31]}, "next_atom_beyond_those_A": 2.61, "Voronoi_volume_A3": 15.1}, "top_over_its_two_ends_eV": {"r²SCAN": [2.51, 1.78]}, "top_over_the_lowest_form_eV": {"r²SCAN": 2.51}}, {"hop": 3, "between_forms": ["C", "F"], "atoms_that_move_A": [["Ta", 1.97], ["Al", 1.6]], "Al_at_the_top": {"height_A": 2.33, "neighbours_A": {"N": [1.88, 1.89, 1.9]}, "next_atom_beyond_those_A": 2.39, "Voronoi_volume_A3": 10.2, "Bader_charge_e": 2.41}, "top_over_its_two_ends_eV": {"r²SCAN": [2.33, 1.19]}, "top_over_the_lowest_form_eV": {"r²SCAN": 4.84}}, {"hop": 4, "between_forms": ["E", "D"], "atoms_that_move_A": [["Ta", 1.98]], "Ta_at_the_top": {"height_A": 0.8, "neighbours_A": {"N": [1.99, 1.99, 2.01]}, "next_atom_beyond_those_A": 2.8, "Voronoi_volume_A3": 13.1, "Bader_charge_e": 1.97, "moment_muB": 0.01}, "top_over_its_two_ends_eV": {"r²SCAN": [1.67, 1.73]}, "top_over_the_lowest_form_eV": {"r²SCAN": 4.97}}, {"hop": 5, "between_forms": ["one that isn't listed", "one that isn't listed"], "atoms_that_move_A": [["Ta", 2.92]], "Ta_at_the_top": {"height_A": 1.01, "neighbours_A": {"N": [1.99, 2.0]}, "next_atom_beyond_those_A": 2.3, "Voronoi_volume_A3": 13.1, "Bader_charge_e": 1.9, "moment_muB": 0.11}, "top_over_the_lowest_form_eV": {"r²SCAN": 4.99}}], "lowest_route_along_[1-210]": {"hops_in_a_repeat": 5, "repeat_A": {"[1-210]": 2.94, "[30-3-2]": 0.0}, "highest_hop": 2, "migration_barrier_eV": {"r²SCAN": 2.51, "PBEsol": 2.51, "RPBE": 2.3}}, "lowest_route_along_[30-3-2]": {"hops_in_a_repeat": 26, "repeat_A": {"[1-210]": 1.47, "[30-3-2]": 8.16}, "highest_hop": 5, "migration_barrier_eV": {"r²SCAN": 4.99, "PBEsol": 5.34, "RPBE": 4.61}}}], "result": {"in the perfect crystal": {"migration_barrier_eV": {"r²SCAN": 3.39, "PBEsol": 3.39, "RPBE": 3.16}}, "along [1-210]": {"migration_barrier_eV": {"r²SCAN": 2.51, "PBEsol": 2.51, "RPBE": 2.3}}, "along [30-3-2]": {"migration_barrier_eV": {"r²SCAN": 4.99, "PBEsol": 5.34, "RPBE": 4.61}}, "segregation_energy_eV_negative_if_bound": {"r²SCAN": -2.85, "PBEsol": -2.91, "RPBE": -2.46}, "easiest_top_over_the_lowest_state_in_the_perfect_crystal_eV": {"r²SCAN": -0.34, "PBEsol": -0.4, "RPBE": -0.16}, "easiest_direction_less_the_perfect_crystal_eV": {"r²SCAN": -0.88, "PBEsol": -0.88, "RPBE": -0.86}, "agreement": "The methods agree on the sign. In r²SCAN, PBEsol and RPBE the migration barrier is lower along the boundary. They span 0.02 eV, or 2% of the largest.", "with_the_segregation_energy_counted": {"about": "That difference plus the segregation energy is the change in the activation energy of the flux that this defect carries, while it's dilute and in equilibrium with the perfect crystal. A strongly bound one soon fills its sites, and then gains less. Another defect may carry more.", "easiest_direction_less_the_perfect_crystal_eV": {"r²SCAN": -3.73, "PBEsol": -3.79, "RPBE": -3.32}, "agreement": "The methods agree on the sign. In r²SCAN, PBEsol and RPBE that flux has a lower activation energy along the boundary. They span 0.47 eV, or 12% of the largest."}, "log10_rates": {"about": "The common logarithm of (kT/h) exp(−E/kT), per second, with that migration barrier as E. The prefactor is assumed, and entropies and correlation are left out, so it may be off by a few powers of ten. It's for a defect that is already there.", "at_100_C": {"easiest direction": {"r²SCAN": -21.0, "PBEsol": -21.0, "RPBE": -18.2, "spread": 2.8}, "perfect crystal": {"r²SCAN": -32.9, "PBEsol": -32.9, "RPBE": -29.8, "spread": 3.1}}, "at_400_C": {"easiest direction": {"r²SCAN": -5.6, "PBEsol": -5.6, "RPBE": -4.1, "spread": 1.5}, "perfect crystal": {"r²SCAN": -12.2, "PBEsol": -12.2, "RPBE": -10.5, "spread": 1.7}}}}, "structures": {"of": "Al in place of Ta, with one Ta vacancy, at the boundary, relaxed in r²SCAN", "cell_A": [[8.8095, 0.0, 0.0], [4.4048, 8.1564, 0.0], [0.0, 0.0, 25.8079]], "boundary_at_z_A": 12.9, "symbols": "N N N N N N N N N N N N Ta Ta Ta Ta Ta Ta Ta Ta Ta Ta Ta Ta N N N N N N N N N N N N N N N N N N N N N N N N N N N N N N N N N N N N N N N N N N N N N N N N N N N N N N N N N N N N N N N N N N N N N N N N Ta Ta Ta Ta Ta Ta Ta Ta Ta Ta Ta Ta Ta Ta Ta Ta Ta Ta Ta Ta Ta Ta Ta Ta Ta Ta Ta Ta Ta Ta Ta Ta Ta Ta Ta Ta Ta Ta Ta Ta Ta Ta Ta Ta Ta Ta Ta Ta Ta Ta Ta Ta Ta Ta Ta Ta Ta Ta Ta Ta Ta Ta Ta Ta Ta Ta Ta Ta Ta Ta Al", "lowest_form_A": [[1.47, 7.65, 0.39], [1.47, 2.01, 1.63], [2.94, 4.47, 24.13], [1.47, 2.12, 24.96], [4.4, 7.65, 0.39], [4.4, 2.01, 1.63], [5.87, 4.47, 24.13], [4.4, 2.12, 24.96], [7.34, 7.65, 0.39], [7.34, 2.01, 1.63], [8.81, 4.47, 24.13], [7.34, 2.12, 24.96], [2.94, 3.13, 0.38], [1.47, 5.54, 1.38], [2.94, 0.81, 24.15], [2.94, 6.53, 25.02], [5.87, 3.13, 0.38], [4.4, 5.54, 1.38], [5.87, 0.81, 24.15], [5.87, 6.53, 25.02], [8.81, 3.13, 0.38], [7.34, 5.54, 1.38], [8.81, 0.81, 24.15], [8.81, 6.53, 25.02], [2.94, 4.28, 2.42], [1.47, 6.74, 3.23], [1.47, 0.93, 4.18], [2.94, 3.32, 5.11], [1.47, 5.72, 5.97], [2.94, 8.09, 6.89], [2.94, 2.31, 7.8], [1.47, 4.7, 8.67], [2.94, 7.1, 9.6], [2.94, 1.33, 10.54], [1.49, 3.73, 11.31], [2.95, 6.09, 12.08], [2.91, 0.36, 13.2], [2.96, 6.2, 14.52], [1.47, 3.93, 15.28], [2.94, 1.46, 16.02], [2.94, 7.24, 17.06], [1.47, 4.87, 17.96], [2.94, 2.46, 18.82], [1.47, 0.1, 19.74], [1.47, 5.87, 20.64], [2.94, 3.47, 21.52], [1.47, 1.09, 22.45], [1.47, 6.85, 23.36], [5.87, 4.28, 2.42], [4.4, 6.74, 3.23], [4.4, 0.93, 4.18], [5.87, 3.32, 5.1], [4.4, 5.72, 5.97], [5.87, 8.09, 6.89], [5.87, 2.31, 7.8], [4.41, 4.71, 8.68], [5.87, 7.09, 9.59], [5.86, 1.33, 10.51], [4.4, 3.72, 11.37], [5.85, 6.06, 12.08], [5.86, 0.54, 13.26], [5.86, 6.15, 14.52], [4.32, 3.95, 15.28], [5.87, 1.37, 16.14], [5.87, 7.25, 17.05], [4.41, 4.84, 17.94], [5.87, 2.46, 18.79], [4.4, 0.09, 19.74], [4.41, 5.86, 20.63], [5.87, 3.48, 21.51], [4.4, 1.09, 22.45], [4.41, 6.85, 23.36], [8.81, 4.28, 2.42], [7.34, 6.74, 3.23], [7.34, 0.93, 4.18], [8.81, 3.32, 5.1], [7.34, 5.72, 5.97], [8.81, 8.09, 6.89], [8.81, 2.31, 7.8], [7.34, 4.7, 8.67], [8.82, 7.09, 9.6], [8.81, 1.33, 10.55], [7.32, 3.71, 11.31], [8.8, 6.04, 12.09], [8.8, 0.54, 13.29], [8.79, 6.19, 14.53], [7.42, 3.96, 15.29], [8.82, 1.42, 16.1], [8.8, 7.24, 17.06], [7.33, 4.85, 17.94], [8.81, 2.45, 18.83], [7.34, 0.09, 19.74], [7.34, 5.86, 20.63], [8.81, 3.47, 21.52], [7.34, 1.09, 22.45], [7.34, 6.85, 23.36], [2.94, 8.03, 2.07], [2.94, 2.23, 3.16], [1.47, 4.62, 4.05], [2.94, 7.02, 4.89], [2.94, 1.22, 5.85], [1.47, 3.61, 6.75], [2.94, 6.0, 7.64], [2.94, 0.22, 8.57], [1.47, 2.61, 9.47], [2.95, 4.96, 10.34], [1.46, 7.38, 11.29], [1.5, 1.67, 12.22], [1.42, 4.87, 13.23], [1.47, 0.13, 14.92], [1.46, 5.96, 16.02], [2.94, 3.57, 16.89], [1.47, 1.16, 17.74], [1.47, 6.95, 18.7], [2.94, 4.56, 19.59], [1.47, 2.18, 20.48], [1.47, 7.96, 21.41], [2.94, 5.57, 22.29], [1.47, 3.24, 23.19], [5.87, 8.03, 2.07], [5.87, 2.23, 3.16], [4.4, 4.62, 4.05], [5.87, 7.02, 4.89], [5.87, 1.22, 5.85], [4.4, 3.61, 6.75], [5.87, 6.0, 7.64], [5.87, 0.23, 8.56], [4.41, 2.6, 9.47], [5.88, 4.95, 10.33], [4.4, 7.4, 11.28], [4.37, 1.67, 12.24], [4.35, 5.08, 13.26], [4.44, 0.16, 14.9], [4.4, 5.94, 16.03], [5.88, 3.5, 16.75], [4.41, 1.15, 17.72], [4.41, 6.95, 18.7], [5.87, 4.55, 19.56], [4.41, 2.17, 20.47], [4.4, 7.96, 21.41], [5.87, 5.57, 22.29], [4.41, 3.23, 23.18], [8.81, 8.03, 2.07], [8.81, 2.23, 3.16], [7.34, 4.62, 4.05], [8.81, 7.02, 4.89], [8.81, 1.23, 5.84], [7.34, 3.61, 6.75], [8.81, 6.0, 7.64], [8.81, 0.23, 8.56], [7.34, 2.61, 9.46], [8.81, 4.96, 10.33], [7.34, 7.38, 11.3], [7.32, 1.68, 12.18], [7.38, 5.01, 13.28], [8.74, 2.65, 14.31], [7.28, 0.15, 14.94], [7.34, 5.95, 16.03], [8.82, 3.57, 16.91], [7.33, 1.15, 17.74], [7.34, 6.95, 18.7], [8.81, 4.56, 19.59], [7.34, 2.17, 20.48], [7.34, 7.96, 21.41], [8.81, 5.57, 22.29], [7.34, 3.23, 23.18], [3.01, 2.74, 14.42]], "top_of_the_easiest_route_A": [[1.47, 7.65, 0.39], [1.47, 2.01, 1.63], [2.94, 4.47, 24.13], [1.47, 2.12, 24.96], [4.4, 7.65, 0.39], [4.4, 2.01, 1.63], [5.87, 4.47, 24.13], [4.4, 2.12, 24.96], [7.34, 7.65, 0.39], [7.34, 2.01, 1.63], [8.81, 4.47, 24.13], [7.34, 2.12, 24.96], [2.94, 3.13, 0.38], [1.47, 5.54, 1.38], [2.94, 0.81, 24.15], [2.94, 6.53, 25.02], [5.87, 3.13, 0.38], [4.4, 5.54, 1.38], [5.87, 0.81, 24.15], [5.87, 6.53, 25.02], [8.81, 3.13, 0.38], [7.34, 5.54, 1.38], [8.81, 0.81, 24.15], [8.81, 6.53, 25.02], [2.94, 4.28, 2.42], [1.48, 6.74, 3.22], [1.48, 0.92, 4.18], [2.96, 3.31, 5.11], [1.49, 5.72, 5.97], [2.96, 8.08, 6.87], [2.97, 2.3, 7.82], [1.51, 4.7, 8.68], [2.97, 7.08, 9.57], [2.88, 1.28, 10.46], [1.53, 3.74, 11.32], [2.92, 6.16, 12.05], [2.8, 0.31, 13.22], [2.9, 6.22, 14.52], [1.43, 3.93, 15.28], [2.88, 1.46, 16.07], [2.9, 7.25, 17.05], [1.44, 4.87, 17.95], [2.91, 2.46, 18.82], [1.45, 0.1, 19.74], [1.45, 5.87, 20.63], [2.92, 3.48, 21.51], [1.46, 1.1, 22.45], [1.46, 6.85, 23.36], [5.88, 4.28, 2.42], [4.41, 6.74, 3.23], [4.42, 0.92, 4.18], [5.88, 3.31, 5.11], [4.42, 5.71, 5.98], [5.9, 8.08, 6.88], [5.89, 2.3, 7.8], [4.44, 4.67, 8.72], [5.9, 7.09, 9.58], [5.99, 1.27, 10.41], [4.5, 3.76, 11.54], [5.9, 6.14, 12.06], [5.84, 0.58, 13.21], [5.83, 6.2, 14.53], [4.37, 3.89, 15.2], [5.81, 1.4, 16.09], [5.83, 7.26, 17.05], [4.39, 4.85, 17.93], [5.85, 2.46, 18.79], [4.38, 0.1, 19.73], [4.39, 5.87, 20.63], [5.86, 3.48, 21.5], [4.39, 1.1, 22.45], [4.4, 6.85, 23.36], [8.82, 4.28, 2.42], [7.35, 6.74, 3.22], [7.35, 0.92, 4.18], [8.83, 3.31, 5.1], [7.36, 5.72, 5.97], [8.83, 8.08, 6.88], [8.84, 2.31, 7.78], [7.37, 4.7, 8.67], [8.85, 7.1, 9.59], [8.86, 1.35, 10.49], [7.37, 3.71, 11.28], [8.82, 6.08, 12.09], [8.79, 0.57, 13.26], [8.76, 6.18, 14.52], [7.37, 3.98, 15.29], [8.77, 1.45, 16.09], [8.77, 7.25, 17.05], [7.31, 4.86, 17.94], [8.79, 2.46, 18.83], [7.32, 0.1, 19.74], [7.32, 5.87, 20.63], [8.8, 3.48, 21.51], [7.33, 1.1, 22.45], [7.34, 6.85, 23.36], [2.94, 8.03, 2.07], [2.94, 2.23, 3.16], [1.48, 4.61, 4.05], [2.95, 7.02, 4.89], [2.96, 1.22, 5.85], [1.49, 3.61, 6.75], [2.97, 5.99, 7.64], [2.96, 0.22, 8.55], [1.5, 2.6, 9.46], [2.98, 4.95, 10.36], [1.51, 7.42, 11.28], [1.59, 1.68, 12.23], [1.38, 4.9, 13.22], [1.41, 0.15, 14.92], [1.43, 5.97, 16.01], [2.92, 3.58, 16.9], [1.44, 1.17, 17.74], [1.44, 6.96, 18.7], [2.92, 4.57, 19.58], [1.45, 2.18, 20.48], [1.45, 7.96, 21.41], [2.93, 5.57, 22.29], [1.46, 3.24, 23.19], [5.88, 8.03, 2.07], [5.88, 2.23, 3.16], [4.42, 4.61, 4.05], [5.89, 7.02, 4.89], [5.89, 1.22, 5.84], [4.43, 3.59, 6.78], [5.9, 5.99, 7.64], [5.91, 0.22, 8.54], [4.43, 2.53, 9.59], [5.91, 4.95, 10.36], [4.43, 7.45, 11.23], [5.18, 2.7, 13.48], [4.38, 5.32, 13.26], [4.34, 0.17, 14.86], [4.36, 5.94, 16.03], [5.86, 3.51, 16.77], [4.37, 1.16, 17.71], [4.38, 6.96, 18.69], [5.85, 4.56, 19.56], [4.39, 2.18, 20.47], [4.39, 7.96, 21.41], [5.86, 5.57, 22.29], [4.4, 3.24, 23.18], [8.81, 8.03, 2.07], [8.82, 2.23, 3.16], [7.35, 4.61, 4.04], [8.82, 7.02, 4.89], [8.83, 1.22, 5.84], [7.36, 3.61, 6.74], [8.84, 6.0, 7.63], [8.84, 0.22, 8.53], [7.37, 2.6, 9.43], [8.84, 4.97, 10.32], [7.34, 7.44, 11.3], [7.34, 1.63, 12.09], [7.32, 5.06, 13.29], [8.65, 2.67, 14.28], [7.25, 0.18, 14.92], [7.31, 5.97, 16.03], [8.79, 3.58, 16.9], [7.3, 1.16, 17.73], [7.32, 6.96, 18.7], [8.79, 4.57, 19.59], [7.32, 2.18, 20.48], [7.33, 7.96, 21.41], [8.8, 5.58, 22.29], [7.34, 3.24, 23.18], [2.78, 2.68, 14.49]]}, "notes_on_the_results": {"doubts": ["For Al in place of Ta, with one Ta vacancy, in the perfect crystal: the final single point at its lowest form is magnetic, which lowers it by 0.06 eV in r²SCAN, and it wasn't relaxed in that state.", "For Al in place of Ta, with one Ta vacancy, in the perfect crystal: the final single point at its highest point in any direction is magnetic, which lowers it by 0.09 eV in r²SCAN, and it wasn't relaxed in that state."]}, "run_times": ["search for forms and paths on the learned potential PET-MAD (167 atoms): 8,169 s on 16 vCPUs (AMD EPYC).", "r²SCAN relaxations of forms, paths and saddles in the DFT code, 25 runs (167 atoms): 22 to 282 s each on one H100.", "force constants on the learned potential PET-MAD, from which DFT's optimiser starts, 20 runs (167 atoms): 42 to 235 s each on 8 vCPUs (AMD EPYC, Intel Xeon).", "search for forms and paths on the learned potential PET-MAD, 19 runs (127 to 167 atoms): 2 to 1,777 s each on 8 vCPUs (AMD EPYC, Intel Xeon).", "r²SCAN single point, with a search for lower electronic states, in the DFT code, 18 runs (127 to 432 atoms): 59 to 420 s each on one H100.", "PBEsol stresses of the perfect crystal, for its lattice, in the DFT code (2 atoms): 7 s on 16 vCPUs (AMD EPYC).", "PBEsol single point, with a search for lower electronic states, in the DFT code, 7 runs (127 to 167 atoms): 27 to 41 s each on one H100.", "RPBE stresses of the perfect crystal, for its lattice, in the DFT code (2 atoms): 10 s on 16 vCPUs (AMD EPYC).", "RPBE single point, with a search for lower electronic states, in the DFT code, 7 runs (127 to 167 atoms): 33 to 104 s each on one H100.", "r²SCAN single point, with a search for lower electronic states, in the DFT code, 2 runs (128 to 168 atoms): 491 to 1,312 s each on 16 vCPUs (AMD EPYC, Intel Xeon).", "PBEsol single point, with a search for lower electronic states, in the DFT code, 2 runs (128 to 168 atoms): 308 to 972 s each on 16 vCPUs (AMD EPYC).", "RPBE single point, with a search for lower electronic states, in the DFT code, 2 runs (128 to 168 atoms): 261 to 596 s each on 16 vCPUs (AMD EPYC, AMD EPYC 9R45).", "r²SCAN relaxations of forms, paths and saddles in the DFT code, 16 runs (127 atoms): 226 to 2,984 s each on 8 vCPUs (AMD EPYC, AMD EPYC 9755, Intel Xeon).", "r²SCAN relaxation (127 atoms): 360 s on 8 vCPUs (Intel Xeon).", "r²SCAN relaxation (431 atoms): 41 s on one H100."]}